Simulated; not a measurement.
{"series": "Diffusion of C along grain boundaries of Co (hcp)", "what_changes": "the boundary", "about": "These values are gathered from the members' own records, and the series may have further members that aren't given here. A pair of members is compared in the methods that have both. The methods disagree on it if two put it in opposite orders, each by more than any stated margin, and it's otherwise too close to tell if one is within that margin. Signs are counted likewise. A percentage is null where the mean size is within the margin. Agreement between methods doesn't show that they're right.", "quantities": [{"quantity": "activation energy in the easiest direction, in eV", "methods_and_checks": ["Each activation energy counts from the lowest state in its own cell, so a boundary that binds the mover can have a higher one than the crystal and still carry more. H, B, C, N and O were made to travel only as interstitials. This sort missed its lab check, of activation energies in metals. Differences between guests in one metal were off by 0.41 eV, or 148% of their measured size. Differences between metals' self-diffusion were off by 0.50 eV, or 54% of their measured size. Most guests' measurements are of the triple product, which includes segregation, and were compared with the route's top over the guest in the perfect crystal. The median of three of our higher-energy boundaries stood for a polycrystal. Each was taken in its easiest direction, though a real polycrystal needs the harder ones too."], "members": [{"member": "(10-11)[1-210] symmetric tilt boundary"}, {"member": "(11-21)[1-100] symmetric tilt boundary"}, {"member": "(10-13)[1-210] symmetric tilt boundary"}, {"member": "(10-12)[1-210] symmetric tilt boundary"}, {"member": "(11-22)[1-100] symmetric tilt boundary"}, {"member": "Σ7 (21-30)[0001] symmetric tilt boundary"}, {"member": "Σ13 (31-40)[0001] symmetric tilt boundary"}]}, {"quantity": "segregation energy of the lowest state, in eV (negative where it's bound)", "methods_and_checks": ["Each activation energy counts from the lowest state in its own cell, so a boundary that binds the mover can have a higher one than the crystal and still carry more. H, B, C, N and O were made to travel only as interstitials. This sort missed its lab check, of activation energies in metals. Differences between guests in one metal were off by 0.41 eV, or 148% of their measured size. Differences between metals' self-diffusion were off by 0.50 eV, or 54% of their measured size. Most guests' measurements are of the triple product, which includes segregation, and were compared with the route's top over the guest in the perfect crystal. The median of three of our higher-energy boundaries stood for a polycrystal. Each was taken in its easiest direction, though a real polycrystal needs the harder ones too."], "members": [{"member": "(10-11)[1-210] symmetric tilt boundary"}, {"member": "(11-21)[1-100] symmetric tilt boundary"}, {"member": "(10-13)[1-210] symmetric tilt boundary"}, {"member": "(10-12)[1-210] symmetric tilt boundary"}, {"member": "(11-22)[1-100] symmetric tilt boundary"}, {"member": "Σ7 (21-30)[0001] symmetric tilt boundary"}, {"member": "Σ13 (31-40)[0001] symmetric tilt boundary"}]}, {"quantity": "activation energy in the easiest direction less the perfect crystal's, in eV", "methods_and_checks": ["Each activation energy counts from the lowest state in its own cell, so a boundary that binds the mover can have a higher one than the crystal and still carry more. H, B, C, N and O were made to travel only as interstitials. This sort missed its lab check, of activation energies in metals. Differences between guests in one metal were off by 0.41 eV, or 148% of their measured size. Differences between metals' self-diffusion were off by 0.50 eV, or 54% of their measured size. Most guests' measurements are of the triple product, which includes segregation, and were compared with the route's top over the guest in the perfect crystal. The median of three of our higher-energy boundaries stood for a polycrystal. Each was taken in its easiest direction, though a real polycrystal needs the harder ones too."], "members": [{"member": "(10-11)[1-210] symmetric tilt boundary"}, {"member": "(11-21)[1-100] symmetric tilt boundary"}, {"member": "(10-13)[1-210] symmetric tilt boundary"}, {"member": "(10-12)[1-210] symmetric tilt boundary"}, {"member": "(11-22)[1-100] symmetric tilt boundary"}, {"member": "Σ7 (21-30)[0001] symmetric tilt boundary"}, {"member": "Σ13 (31-40)[0001] symmetric tilt boundary"}]}, {"quantity": "activation energy of that mover's dilute flux in the easiest direction less the perfect crystal's, in eV (with the segregation energy counted)", "methods_and_checks": ["Each activation energy counts from the lowest state in its own cell, so a boundary that binds the mover can have a higher one than the crystal and still carry more. H, B, C, N and O were made to travel only as interstitials. This sort missed its lab check, of activation energies in metals. Differences between guests in one metal were off by 0.41 eV, or 148% of their measured size. Differences between metals' self-diffusion were off by 0.50 eV, or 54% of their measured size. Most guests' measurements are of the triple product, which includes segregation, and were compared with the route's top over the guest in the perfect crystal. The median of three of our higher-energy boundaries stood for a polycrystal. Each was taken in its easiest direction, though a real polycrystal needs the harder ones too."], "members": [{"member": "(10-11)[1-210] symmetric tilt boundary"}, {"member": "(11-21)[1-100] symmetric tilt boundary"}, {"member": "(10-13)[1-210] symmetric tilt boundary"}, {"member": "(10-12)[1-210] symmetric tilt boundary"}, {"member": "(11-22)[1-100] symmetric tilt boundary"}, {"member": "Σ7 (21-30)[0001] symmetric tilt boundary"}, {"member": "Σ13 (31-40)[0001] symmetric tilt boundary"}]}]}